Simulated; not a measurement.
{"material": "I4/mmm Sr₄P₂O(001) on Pnma SrY₂O₄(001)", "family": "junctions of semiconductors and insulators", "design": {"substrate": "SrY2O4", "film": "Sr4P2O", "fit": 1}, "method": "One abrupt interface between two stoichiometric slabs in vacuum, at 0 K, with the film strained to the substrate. Indices are on the axes of each space group's standard setting. Each crystal was relaxed beforehand in r²SCAN+rVV10 in VASP. The learned potential PET-MAD ranked its faces and endings, and with D3 chose the arrangement, and but for magnetic metals and some other magnets set the film's thinning and inner displacements and each slab's far face, which DFT holds as they are. r²SCAN+rVV10 in our DFT code (PAW, 480 eV, dipole correction) relaxed up to 6 Å on each side of the interface, and the same atoms of each slab alone, for up to three pairs of endings. The values are those of the pair with the highest work of separation less the cost of its two cuts, which is the potential's less what the bare slabs gain in DFT. Band edges are those of the unstrained bulk crystals in HSE06, plus any spin–orbit shift from r²SCAN in VASP, lined up by the atoms' potentials in each slab's middle, and followed to the interface along any field there.", "check_against_measurements": {"summary": "The valence offsets were compared with published measurements on 103 pairs, whatever face was measured, and the conduction offsets on 40, many of them derived from measured gaps. They were 0.91 and 0.93 eV off (root mean square). Half of the valence offsets were within 0.38 eV, but 19 missed by over 1 eV, and the worst by 3.9 eV. Sorted afterwards, those with a face that is said to be made neutral by a partly filled plane, or with a warning of a field, did no better than predicting no change, and those with a gap of over 6 eV were about 1.2 eV off. The work and the dipole are unchecked. About a fifth of the library was added after this comparison: most of its magnets, ordered alloys and semimetals, every crystal of over 24 atoms, and those with Pr, Nd or a noble gas.", "properties": {"valence offset": {"bar": "missed, with a mean error in a change of 0.92 eV, against a bar of 0.35 and 1.76 for predicting no change", "least_change_taken_as_resolved": "0.95 eV"}, "conduction offset": {"bar": "missed, with a mean error in a change of 0.70 eV, against a bar of 0.35 and 1.42 for predicting no change", "least_change_taken_as_resolved": "0.95 eV"}}}, "known_limit": "Our DFT code often warns that a k-mesh, which is shifted off Γ, lacks the crystal's symmetry. For 107 bulk crystals with that warning, the HSE06 gaps were within 0.1 eV of VASP's. Its effect on the slabs is untested.", "warnings": ["Only those faces of SrY₂O₄ that have small cells were tried, so it may have one of lower energy.", "Nothing tests how far the two crystals would react in time, or whether this interface could be grown. Other faces, endings or oxygen contents can give very different values."], "substrate": {"formula": "SrY2O4", "space_group": "Pnma", "lattice_lengths_A": [10.03, 3.404, 11.889], "face": "(001)", "cells_in_the_ending": 1, "outer_planes_before_relaxing": "O, O at 0.5 Å, Sr at 0.8 Å, Y₂ at 1.3 Å", "on_the_relaxed_bare_face": "each element's outermost atom lies at a depth of 0.0 Å for O, 0.8 Å for Sr and 0.9 Å for Y", "hse06_gap_eV": 5.3, "r2scan_rvv10_gap_without_spin_orbit_coupling_eV": 4.25, "spin_orbit_coupling_included": true, "bare_ionisation_energy_eV": 6.36, "bare_electron_affinity_eV": 1.06}, "film": {"formula": "Sr4P2O", "space_group": "I4/mmm", "lattice_lengths_A": [4.796, 4.796, 15.947], "face": "(001)", "cells_in_the_ending": 1, "outer_planes_before_relaxing": "Sr, P at 0.6 Å, Sr₂O at 2.8 Å", "on_the_relaxed_bare_face": "each element's outermost atom lies at a depth of 0.0 Å for Sr, 0.6 Å for P and 2.6 Å for O", "note": "The lattice lengths are the unstrained crystal's, and the bare levels the strained film's.", "hse06_gap_eV": 1.91, "r2scan_rvv10_gap_without_spin_orbit_coupling_eV": 1.52, "spin_orbit_coupling_included": true, "bare_ionisation_energy_eV": 3.74, "bare_electron_affinity_eV": 1.83}, "fit": "3 cells of Sr₄P₂O(001) on 2 of SrY₂O₄(001), with [1-10] along [010], in 68.3 Å² and 175 atoms; the film is strained by +0.4% and −1.4% in the plane and +0.4% along its normal", "values": {"valence_offset_eV": 2.66, "conduction_offset_eV": -0.74, "work_of_separation_J_per_m2": 0.84, "shortest_distance_across_A": 2.48, "interface_dipole_eV": 0.03, "alignment": "straddling (type I), with the lower conduction edge in Sr₄P₂O and the higher valence edge in Sr₄P₂O"}, "standard_errors": {}, "definitions": {"valence_offset_eV": "The film's valence edge less the substrate's.", "conduction_offset_eV": "The film's conduction edge less the substrate's.", "work_of_separation_J_per_m2": "The energy to part the interface into two relaxed slabs, with the film still strained.", "shortest_distance_across_A": "The shortest distance between an atom of the substrate and one of the film.", "interface_dipole_eV": "How far joining raises the film's levels against the substrate's, from where a common vacuum level puts them."}, "search": ["the learned potential PET-MAD, with D3's dispersion, relaxed 32 placings, and has a work of separation of 0.92 J/m² for this one", "SrY₂O₄ ends, before relaxing and in one cell of its face, in O, O at 0.5 Å, Sr at 0.8 Å, Y₂ at 1.3 Å", "Sr₄P₂O ends, before relaxing and in one cell of its face, in Sr, P at 0.6 Å, Sr₂O at 2.8 Å"], "other_endings": [], "bonding": "shortest distance across 2.48 Å (Sr–O, the film's atom first); contacts within 1.17 times their covalent radii and 0.7 Å of both atoms' shortest: Sr–O 5.9 per nm² at 2.48–2.60 Å", "structure": {"cell_A": [[-6.808, 0.0, 0.0], [-3.404, -10.03, 0.0], [0.0, 0.0, 60.48]], "symbols": "O O Sr Y Y O O O O Y Y Sr O O O O Sr Y Y O O O O Y Y Sr O O O O Sr Y Y O O O O Y Y Sr O O O O Sr Y Y O O O O Y Y Sr O O O O Sr Y Y O O O O Y Y Sr O O O O Sr Y Y O O O O Y Y Sr O O O O Sr Y Y O O O O Y Y Sr O O O O Sr Y Y O O O O Y Y Sr O O Sr P Sr Sr O P Sr Sr P Sr Sr O P Sr Sr P Sr Sr O P Sr Sr P Sr Sr O P Sr Sr P Sr Sr O P Sr Sr P Sr Sr O P Sr Sr P Sr Sr O P Sr Sr P Sr Sr O P Sr Sr P Sr Sr O P Sr", "substrate_atoms": 112, "positions_from_the_learned_potential_A": [[-2.55, -0.32, 7.2], [-4.25, -7.22, 7.79], [-5.96, -2.51, 7.96], [-5.96, -6.04, 8.34], [-4.25, -9.41, 8.13], [-4.26, -4.36, 8.44], [-4.26, -1.49, 9.46], [-5.96, -8.84, 9.83], [-5.96, -5.77, 10.49], [-5.96, -0.79, 10.9], [-4.26, -4.23, 10.89], [-4.26, -7.63, 11.28], [-5.96, -2.95, 11.69], [-4.25, -0.15, 12.13], [-4.25, -5.16, 12.93], [-5.96, -7.91, 13.41], [-4.25, -2.53, 13.72], [-4.25, -9.25, 14.17], [-5.96, -5.79, 14.19], [-5.96, -0.75, 14.58], [-5.96, -3.75, 15.27], [-4.25, -6.28, 15.73], [-4.25, -9.28, 16.42], [-4.25, -4.24, 16.82], [-5.96, -0.78, 16.83], [-5.96, -7.5, 17.29], [-4.25, -2.12, 17.59], [-5.96, -4.87, 18.08], [-5.96, -9.88, 18.87], [-4.25, -7.14, 19.36], [-5.96, -2.48, 19.66], [-5.96, -5.79, 20.12], [-4.25, -9.26, 20.13], [-4.25, -4.26, 20.52], [-4.25, -1.27, 21.21], [-5.96, -8.76, 21.68], [-5.96, -5.77, 22.37], [-5.96, -0.77, 22.76], [-4.25, -4.24, 22.78], [-4.25, -7.55, 23.23], [-5.96, -2.89, 23.53], [-4.25, -0.15, 24.02], [-4.26, -5.27, 24.75], [-5.95, -7.97, 25.24], [-4.26, -2.56, 25.61], [-4.25, -9.25, 25.96], [-5.95, -5.85, 25.99], [-5.98, -0.65, 26.58], [-5.85, -3.87, 27.03], [-4.25, -6.54, 27.6], [-4.25, -9.35, 29.29], [-4.26, -4.41, 28.69], [-5.94, -0.85, 28.8], [-5.99, -7.44, 29.18], [-4.25, -2.21, 29.35], [-6.11, -5.09, 29.73], [-5.96, -0.32, 7.2], [-7.66, -7.22, 7.79], [-2.55, -2.51, 7.96], [-2.55, -6.04, 8.34], [-7.66, -9.41, 8.13], [-7.66, -4.36, 8.44], [-0.85, -1.49, 9.46], [-9.36, -8.84, 9.83], [-2.55, -5.77, 10.49], [-2.55, -0.79, 10.9], [-7.66, -4.23, 10.89], [-7.66, -7.63, 11.28], [-2.55, -2.95, 11.69], [-0.85, -0.15, 12.13], [-7.66, -5.16, 12.93], [-9.36, -7.91, 13.41], [-7.66, -2.53, 13.72], [-7.66, -9.25, 14.17], [-2.55, -5.79, 14.19], [-2.55, -0.75, 14.58], [-2.55, -3.75, 15.27], [-7.66, -6.28, 15.73], [-7.66, -9.28, 16.42], [-7.66, -4.24, 16.82], [-2.55, -0.78, 16.83], [-2.55, -7.5, 17.29], [-0.85, -2.12, 17.59], [-2.55, -4.87, 18.08], [-9.36, -9.88, 18.87], [-7.66, -7.14, 19.36], [-2.55, -2.48, 19.66], [-2.55, -5.79, 20.12], [-7.66, -9.26, 20.13], [-7.66, -4.26, 20.52], [-0.85, -1.27, 21.21], [-9.36, -8.76, 21.68], [-2.55, -5.77, 22.37], [-2.55, -0.77, 22.76], [-7.66, -4.24, 22.78], [-7.66, -7.55, 23.23], [-2.55, -2.89, 23.53], [-0.85, -0.15, 24.02], [-7.66, -5.2, 24.79], [-9.37, -7.97, 25.23], [-7.66, -2.52, 25.72], [-7.66, -9.22, 26.11], [-2.56, -5.85, 25.99], [-2.52, -0.65, 26.58], [-2.66, -3.87, 27.03], [-7.66, -6.44, 27.48], [-7.66, -9.3, 28.4], [-7.66, -4.25, 28.48], [-2.57, -0.85, 28.79], [-9.32, -7.43, 29.18], [-0.85, -2.09, 28.51], [-2.41, -5.08, 29.73], [-4.25, -2.53, 53.28], [-7.65, -2.55, 52.71], [-5.95, -4.22, 50.56], [-5.95, -0.87, 50.55], [-4.25, -2.55, 50.68], [-7.65, -2.55, 48.34], [-4.25, -2.54, 47.7], [-7.65, -2.54, 45.3], [-4.25, -2.54, 44.67], [-5.95, -0.87, 42.5], [-5.95, -4.22, 42.5], [-7.65, -2.54, 42.5], [-4.25, -2.55, 40.33], [-7.65, -2.54, 39.7], [-4.25, -2.54, 37.3], [-7.65, -2.54, 36.66], [-5.93, -4.25, 34.56], [-5.94, -0.88, 34.5], [-4.24, -2.54, 34.47], [-0.85, -2.4, 32.33], [-4.22, -2.67, 31.77], [-7.66, -5.88, 53.28], [-4.25, -5.9, 52.71], [-9.35, -7.56, 50.56], [-2.55, -4.22, 50.55], [-7.65, -5.89, 50.68], [-4.25, -5.89, 48.34], [-7.65, -5.89, 47.7], [-4.25, -5.89, 45.3], [-7.65, -5.89, 44.67], [-2.55, -4.22, 42.5], [-9.35, -7.56, 42.5], [-4.25, -5.89, 42.5], [-7.65, -5.89, 40.33], [-4.25, -5.89, 39.7], [-7.65, -5.89, 37.3], [-4.25, -5.89, 36.66], [-9.33, -7.55, 34.38], [-2.57, -4.25, 34.57], [-7.65, -5.87, 34.62], [-4.25, -6.0, 32.41], [-7.65, -5.35, 31.66], [-4.25, -9.22, 53.28], [-7.65, -9.24, 52.71], [-2.55, -0.87, 50.56], [-5.95, -7.56, 50.55], [-4.25, -9.23, 50.68], [-7.65, -9.23, 48.34], [-4.25, -9.23, 47.7], [-7.65, -9.23, 45.3], [-4.25, -9.23, 44.67], [-5.95, -7.56, 42.5], [-2.55, -0.87, 42.5], [-7.65, -9.23, 42.5], [-4.25, -9.23, 40.33], [-7.65, -9.23, 39.7], [-4.25, -9.23, 37.3], [-7.65, -9.23, 36.66], [-2.54, -0.88, 34.52], [-5.97, -7.55, 34.39], [-4.24, -9.24, 34.49], [-7.65, -9.27, 31.96], [-4.26, -9.35, 31.83]], "relaxed_positions_A": [[-2.55, -0.32, 7.2], [-4.25, -7.22, 7.79], [-5.96, -2.51, 7.96], [-5.96, -6.04, 8.34], [-4.25, -9.41, 8.13], [-4.26, -4.36, 8.44], [-4.26, -1.49, 9.46], [-5.96, -8.84, 9.83], [-5.96, -5.77, 10.49], [-5.96, -0.79, 10.9], [-4.26, -4.23, 10.89], [-4.26, -7.63, 11.28], [-5.96, -2.95, 11.69], [-4.25, -0.15, 12.13], [-4.25, -5.16, 12.93], [-5.96, -7.91, 13.41], [-4.25, -2.53, 13.72], [-4.25, -9.25, 14.17], [-5.96, -5.79, 14.19], [-5.96, -0.75, 14.58], [-5.96, -3.75, 15.27], [-4.25, -6.28, 15.73], [-4.25, -9.28, 16.42], [-4.25, -4.24, 16.82], [-5.96, -0.78, 16.83], [-5.96, -7.5, 17.29], [-4.25, -2.12, 17.59], [-5.96, -4.87, 18.08], [-5.96, -9.88, 18.87], [-4.25, -7.14, 19.36], [-5.96, -2.48, 19.66], [-5.96, -5.79, 20.12], [-4.25, -9.26, 20.13], [-4.25, -4.26, 20.52], [-4.25, -1.27, 21.21], [-5.96, -8.76, 21.68], [-5.96, -5.77, 22.37], [-5.96, -0.77, 22.76], [-4.25, -4.24, 22.78], [-4.25, -7.55, 23.23], [-5.96, -2.89, 23.53], [-4.25, -0.15, 24.02], [-4.25, -5.28, 24.73], [-5.94, -7.97, 25.23], [-4.25, -2.56, 25.61], [-4.25, -9.25, 25.97], [-5.95, -5.86, 25.99], [-5.98, -0.65, 26.57], [-5.85, -3.87, 27.02], [-4.25, -6.53, 27.58], [-4.25, -9.36, 29.24], [-4.25, -4.41, 28.69], [-5.94, -0.86, 28.78], [-6.0, -7.45, 29.19], [-4.25, -2.22, 29.34], [-6.1, -5.11, 29.71], [-5.96, -0.32, 7.2], [-7.66, -7.22, 7.79], [-2.55, -2.51, 7.96], [-2.55, -6.04, 8.34], [-7.66, -9.41, 8.13], [-7.66, -4.36, 8.44], [-0.85, -1.49, 9.46], [-9.36, -8.84, 9.83], [-2.55, -5.77, 10.49], [-2.55, -0.79, 10.9], [-7.66, -4.23, 10.89], [-7.66, -7.63, 11.28], [-2.55, -2.95, 11.69], [-0.85, -0.15, 12.13], [-7.66, -5.16, 12.93], [-9.36, -7.91, 13.41], [-7.66, -2.53, 13.72], [-7.66, -9.25, 14.17], [-2.55, -5.79, 14.19], [-2.55, -0.75, 14.58], [-2.55, -3.75, 15.27], [-7.66, -6.28, 15.73], [-7.66, -9.28, 16.42], [-7.66, -4.24, 16.82], [-2.55, -0.78, 16.83], [-2.55, -7.5, 17.29], [-0.85, -2.12, 17.59], [-2.55, -4.87, 18.08], [-9.36, -9.88, 18.87], [-7.66, -7.14, 19.36], [-2.55, -2.48, 19.66], [-2.55, -5.79, 20.12], [-7.66, -9.26, 20.13], [-7.66, -4.26, 20.52], [-0.85, -1.27, 21.21], [-9.36, -8.76, 21.68], [-2.55, -5.77, 22.37], [-2.55, -0.77, 22.76], [-7.66, -4.24, 22.78], [-7.66, -7.55, 23.23], [-2.55, -2.89, 23.53], [-0.85, -0.15, 24.02], [-7.66, -5.22, 24.78], [-9.37, -7.97, 25.22], [-7.66, -2.52, 25.74], [-7.66, -9.21, 26.11], [-2.56, -5.86, 25.99], [-2.53, -0.65, 26.57], [-2.66, -3.87, 27.02], [-7.66, -6.45, 27.46], [-7.66, -9.31, 28.38], [-7.66, -4.26, 28.49], [-2.57, -0.86, 28.78], [-9.32, -7.45, 29.19], [-0.85, -2.1, 28.47], [-2.41, -5.1, 29.72], [-4.25, -2.49, 53.28], [-7.65, -2.51, 52.71], [-5.95, -4.17, 50.56], [-5.95, -0.83, 50.55], [-4.25, -2.5, 50.68], [-7.65, -2.5, 48.34], [-4.25, -2.5, 47.7], [-7.65, -2.5, 45.3], [-4.25, -2.5, 44.67], [-5.95, -0.83, 42.5], [-5.95, -4.17, 42.5], [-7.65, -2.5, 42.5], [-4.25, -2.5, 40.33], [-7.65, -2.5, 39.7], [-4.25, -2.5, 37.3], [-7.65, -2.5, 36.66], [-5.93, -4.2, 34.57], [-5.95, -0.84, 34.52], [-4.25, -2.5, 34.47], [-0.85, -2.38, 32.36], [-4.24, -2.63, 31.79], [-7.66, -5.83, 53.28], [-4.25, -5.85, 52.71], [-9.35, -7.52, 50.56], [-2.55, -4.17, 50.55], [-7.65, -5.85, 50.68], [-4.25, -5.84, 48.34], [-7.65, -5.84, 47.7], [-4.25, -5.84, 45.3], [-7.65, -5.84, 44.67], [-2.55, -4.17, 42.5], [-9.35, -7.52, 42.5], [-4.25, -5.84, 42.5], [-7.65, -5.84, 40.33], [-4.25, -5.84, 39.7], [-7.65, -5.84, 37.3], [-4.25, -5.84, 36.66], [-9.34, -7.51, 34.41], [-2.57, -4.2, 34.57], [-7.65, -5.82, 34.6], [-4.25, -5.93, 32.43], [-7.65, -5.35, 31.69], [-4.25, -9.18, 53.28], [-7.65, -9.2, 52.71], [-2.55, -0.83, 50.56], [-5.95, -7.52, 50.55], [-4.25, -9.19, 50.68], [-7.65, -9.19, 48.34], [-4.25, -9.19, 47.7], [-7.65, -9.19, 45.3], [-4.25, -9.19, 44.67], [-5.95, -7.52, 42.5], [-2.55, -0.83, 42.5], [-7.65, -9.19, 42.5], [-4.25, -9.19, 40.33], [-7.65, -9.19, 39.7], [-4.25, -9.19, 37.3], [-7.65, -9.19, 36.66], [-2.54, -0.84, 34.53], [-5.97, -7.51, 34.41], [-4.25, -9.2, 34.47], [-7.65, -9.16, 31.99], [-4.26, -9.31, 31.84]], "largest_force_eV_per_A": 0.022}, "run_times": ["structure search with the learned potential PET-MAD and D3 (175 atoms): 285 s on 16 vCPUs (AMD EPYC).", "r²SCAN+rVV10 potentials and edges of a bulk crystal in our DFT code, 2 runs (7 to 28 atoms): 6 to 9 s each on 16 vCPUs (AMD EPYC).", "HSE06 band edges of a bulk crystal in our DFT code (28 atoms): 7 s on 60 vCPUs (AMD EPYC).", "HSE06 band edges of a bulk crystal in our DFT code (7 atoms): 9 s on 16 vCPUs (AMD EPYC).", "r²SCAN+rVV10 relaxation of a slab in our DFT code, 3 runs (63 to 175 atoms): 108 to 1,730 s each on 16 vCPUs (AMD EPYC, Intel Xeon).", "r²SCAN+rVV10 single point of a slab in our DFT code, 3 runs (63 to 175 atoms): 30 to 553 s each on 16 vCPUs (AMD EPYC, Intel Xeon)."]}